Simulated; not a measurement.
{"material": "Pnnm RuAs₂(101) on P4/nmm Bi₂OS₂(001)", "family": "junctions of semiconductors and insulators", "design": {"substrate": "Bi2OS2", "film": "RuAs2", "fit": 1}, "method": "One abrupt interface between two stoichiometric slabs in vacuum, at 0 K, with the film strained to the substrate. Indices are on the axes of each space group's standard setting. Each crystal was relaxed beforehand in r²SCAN+rVV10 in VASP. The learned potential PET-MAD ranked its faces and endings, and with D3 chose the arrangement, and but for magnetic metals and some other magnets set the film's thinning and inner displacements and each slab's far face, which DFT holds as they are. r²SCAN+rVV10 in our DFT code (PAW, 480 eV, dipole correction) relaxed up to 6 Å on each side of the interface, and the same atoms of each slab alone, for up to three pairs of endings. The values are those of the pair with the highest work of separation less the cost of its two cuts, which is the potential's less what the bare slabs gain in DFT. Band edges are those of the unstrained bulk crystals in HSE06, plus any spin–orbit shift, lined up by the atoms' potentials in each slab's middle, and followed to the interface along any field there. The spin–orbit shifts of Bi₂OS₂ are HSE06's own, on that build. They're how far the whole zone's edges move, against the mean potential, when the coupling is turned on. The spin–orbit shifts of RuAs₂ are from r²SCAN in VASP.", "check_against_measurements": {"summary": "The valence offsets were compared with published measurements on 103 pairs, whatever face was measured, and the conduction offsets on 40, many of them derived from measured gaps. They were 0.91 and 0.93 eV off (root mean square). Half of the valence offsets were within 0.38 eV, but 19 missed by over 1 eV, and the worst by 3.9 eV. Sorted afterwards, those with a face that is said to be made neutral by a partly filled plane, or with a warning of a field, did no better than predicting no change, and those with a gap of over 6 eV were about 1.2 eV off. The work and the dipole are unchecked. About a fifth of the library was added after this comparison: most of its magnets, ordered alloys and semimetals, every crystal of over 24 atoms, and those with Pr, Nd or a noble gas.", "properties": {"valence offset": {"bar": "missed, with a mean error in a change of 0.92 eV, against a bar of 0.35 and 1.76 for predicting no change", "least_change_taken_as_resolved": "0.95 eV"}, "conduction offset": {"bar": "missed, with a mean error in a change of 0.70 eV, against a bar of 0.35 and 1.42 for predicting no change", "least_change_taken_as_resolved": "0.95 eV"}}}, "warnings": ["Nothing tests how far the two crystals would react in time, or whether this interface could be grown. Other faces, endings or oxygen contents can give very different values."], "caution": "Some of these results are doubtful; see the notes after them.", "substrate": {"formula": "Bi2OS2", "space_group": "P4/nmm", "lattice_lengths_A": [3.951, 3.951, 13.92], "face": "(001)", "cells_in_the_ending": 1, "outer_planes_before_relaxing": "S, Bi at 0.4 Å, S at 2.9 Å", "on_the_relaxed_bare_face": "each element's outermost atom lies at a depth of 0.0 Å for S, 0.3 Å for Bi and 5.4 Å for O", "hse06_gap_eV": 0.66, "r2scan_rvv10_gap_without_spin_orbit_coupling_eV": 1.16, "spin_orbit_coupling_included": true, "bare_ionisation_energy_eV": 5.42, "bare_electron_affinity_eV": 4.76}, "film": {"formula": "RuAs2", "space_group": "Pnnm", "lattice_lengths_A": [5.427, 6.193, 2.992], "face": "(101)", "cells_in_the_ending": 1, "outer_planes_before_relaxing": "As₂, Ru₂ at 0.4 Å, As₂ at 0.9 Å, As₂ at 2.6 Å", "on_the_relaxed_bare_face": "each element's outermost atom lies at a depth of 0.0 Å for As and 0.4 Å for Ru", "note": "The lattice lengths are the unstrained crystal's, and the bare levels the strained film's.", "hse06_gap_eV": 0.94, "r2scan_rvv10_gap_without_spin_orbit_coupling_eV": 0.62, "spin_orbit_coupling_included": true, "bare_ionisation_energy_eV": 5.28, "bare_electron_affinity_eV": 4.34}, "fit": "2 cells of RuAs₂(101) on 5 of Bi₂OS₂(001), with [11-1] along [120], in 78.0 Å² and 208 atoms; the film is strained by +0.9% and +0.8% in the plane and −0.3% along its normal", "values": {"valence_offset_eV": null, "conduction_offset_eV": null, "work_of_separation_J_per_m2": 0.98, "shortest_distance_across_A": 2.34, "interface_dipole_eV": null, "alignment": null}, "standard_errors": {}, "definitions": {"valence_offset_eV": "The film's valence edge less the substrate's.", "conduction_offset_eV": "The film's conduction edge less the substrate's.", "work_of_separation_J_per_m2": "The energy to part the interface into two relaxed slabs, with the film still strained.", "shortest_distance_across_A": "The shortest distance between an atom of the substrate and one of the film.", "interface_dipole_eV": "How far joining raises the film's levels against the substrate's, from where a common vacuum level puts them."}, "search": ["the learned potential PET-MAD, with D3's dispersion, relaxed 32 placings, and has a work of separation of 0.99 J/m² for this one", "Bi₂OS₂ ends, before relaxing and in one cell of its face, in S, Bi at 0.4 Å, S at 2.9 Å", "RuAs₂ ends, before relaxing and in one cell of its face, in As₂, Ru₂ at 0.4 Å, As₂ at 0.9 Å, As₂ at 2.6 Å"], "other_endings": [], "bonding": "shortest distance across 2.34 Å (As–S, the film's atom first); contacts within 1.17 times their covalent radii and 0.7 Å of both atoms' shortest: As–S 1.3 per nm² at 2.34 Å, Ru–S 5.1 per nm² at 2.37–2.49 Å, As–Bi 2.6 per nm² at 2.76–2.89 Å", "structure": {"cell_A": [[3.951, 7.902, 0.0], [-7.902, 3.951, 0.0], [0.0, 0.0, 64.0]], "symbols": "S Bi S Bi O O Bi S Bi S S Bi S Bi O O Bi S Bi S S Bi S Bi O O Bi S Bi S S Bi S Bi O O Bi S Bi S S Bi S Bi O O Bi S Bi S S Bi S Bi O O Bi S Bi S S Bi S Bi O O Bi S Bi S S Bi S Bi O O Bi S Bi S S Bi S Bi O O Bi S Bi S S Bi S Bi O O Bi S Bi S As As Ru Ru As As As As Ru Ru As As As As Ru Ru As As As As Ru Ru As As As As Ru Ru As As As As Ru Ru As As As As Ru Ru As As As As Ru Ru As As As As Ru Ru As As As As Ru Ru As As As As Ru Ru As As As As Ru Ru As As As As Ru Ru As As As As Ru Ru As As As As Ru Ru As As As As Ru Ru As As As As Ru Ru As As As As Ru Ru As As", "substrate_atoms": 100, "positions_from_the_learned_potential_A": [[-3.95, 5.93, 7.54], [-1.98, 3.95, 7.88], [-1.97, 3.95, 10.37], [-3.95, 5.93, 11.7], [-3.95, 3.95, 12.96], [-1.98, 5.93, 12.96], [-1.98, 3.95, 14.21], [-3.95, 5.93, 15.56], [-3.95, 5.93, 18.07], [-1.98, 3.95, 18.43], [-3.95, 5.93, 21.4], [-1.98, 3.95, 21.77], [-1.98, 3.95, 24.27], [-3.95, 5.93, 25.62], [-3.95, 3.95, 26.88], [-1.98, 5.93, 26.88], [-1.98, 3.95, 28.13], [-4.0, 5.95, 29.55], [-3.24, 4.04, 31.39], [-1.36, 2.64, 32.93], [-3.95, 9.88, 7.54], [-1.98, 7.9, 7.88], [-1.97, 7.9, 10.37], [-3.95, 9.88, 11.7], [-3.95, 7.9, 12.96], [-1.98, 9.88, 12.96], [-1.98, 7.9, 14.21], [-3.95, 9.88, 15.56], [-3.95, 9.88, 18.07], [-1.98, 7.9, 18.43], [-3.95, 9.88, 21.4], [-1.98, 7.9, 21.77], [-1.98, 7.9, 24.27], [-3.95, 9.88, 25.62], [-3.95, 7.9, 26.88], [-1.98, 9.88, 26.88], [-1.98, 7.9, 28.13], [-4.01, 9.63, 29.73], [-4.25, 7.78, 31.64], [-1.94, 6.29, 32.59], [0.0, 1.98, 7.54], [-5.93, 3.95, 7.88], [-5.93, 3.95, 10.37], [0.0, 1.98, 11.7], [0.0, 0.0, 12.96], [-5.93, 5.93, 12.96], [-5.93, 3.95, 14.21], [0.0, 1.98, 15.56], [0.0, 1.98, 18.07], [-5.93, 3.95, 18.43], [0.0, 1.98, 21.4], [-5.93, 3.95, 21.77], [-5.93, 3.95, 24.27], [0.0, 1.98, 25.62], [0.0, 0.0, 26.88], [-5.93, 5.93, 26.88], [-5.93, 3.95, 28.13], [0.02, 2.11, 29.7], [-3.94, 11.77, 32.25], [-2.82, 9.47, 33.08], [0.0, 5.93, 7.54], [1.97, 3.95, 7.88], [1.98, 3.95, 10.37], [-0.0, 5.93, 11.7], [0.0, 3.95, 12.96], [1.98, 5.93, 12.96], [1.98, 3.95, 14.21], [-0.0, 5.93, 15.56], [-0.0, 5.93, 18.07], [1.98, 3.95, 18.43], [-0.0, 5.93, 21.4], [1.98, 3.95, 21.77], [1.98, 3.95, 24.27], [-0.0, 5.93, 25.62], [0.0, 3.95, 26.88], [1.98, 5.93, 26.88], [1.98, 3.95, 28.13], [-0.04, 5.92, 29.61], [0.41, 4.08, 31.44], [-5.23, 4.71, 32.87], [-3.95, 1.98, 7.54], [1.97, 7.9, 7.88], [1.98, 7.9, 10.37], [-3.95, 1.98, 11.7], [0.0, 7.9, 12.96], [-1.98, 1.98, 12.96], [1.98, 7.9, 14.21], [-3.95, 1.98, 15.56], [-3.95, 1.98, 18.07], [1.98, 7.9, 18.43], [-3.95, 1.98, 21.4], [1.98, 7.9, 21.77], [1.98, 7.9, 24.27], [-3.95, 1.98, 25.62], [0.0, 7.9, 26.88], [-1.98, 1.98, 26.88], [1.98, 7.9, 28.13], [-4.02, 2.02, 29.74], [-0.16, 8.31, 32.12], [1.56, 6.47, 32.99], [-0.12, 4.05, 56.46], [-3.52, 4.38, 56.46], [0.02, 6.4, 56.01], [-2.01, 2.58, 56.01], [-5.84, 6.92, 55.89], [-0.45, 0.63, 55.89], [-1.5, 3.56, 53.92], [-4.92, 3.95, 53.92], [-1.46, 5.99, 53.5], [-3.43, 2.02, 53.5], [0.61, 2.48, 53.1], [2.05, 8.05, 53.1], [-2.9, 3.09, 51.35], [-0.39, 5.46, 51.35], [-2.84, 5.52, 50.91], [1.11, 3.54, 50.91], [-0.81, 2.02, 50.47], [0.64, 7.56, 50.47], [-4.28, 2.63, 48.74], [-1.77, 5.0, 48.74], [-4.22, 5.06, 48.3], [-0.27, 3.08, 48.3], [-2.19, 1.56, 47.85], [-6.67, 5.13, 47.86], [0.27, 4.14, 46.13], [-3.15, 4.54, 46.13], [0.32, 6.57, 45.68], [-1.65, 2.62, 45.68], [0.37, 9.0, 45.24], [-0.15, 0.72, 45.24], [-1.11, 3.68, 43.51], [-4.53, 4.08, 43.51], [-1.06, 6.11, 43.07], [-3.03, 2.16, 43.07], [0.97, 2.62, 42.63], [2.42, 8.16, 42.63], [-2.49, 3.22, 40.9], [0.01, 5.6, 40.9], [-2.44, 5.65, 40.46], [1.51, 3.68, 40.46], [-0.41, 2.16, 40.02], [1.04, 7.7, 40.02], [-3.87, 2.76, 38.29], [-1.37, 5.12, 38.28], [-3.81, 5.19, 37.84], [0.13, 3.22, 37.84], [-1.78, 1.7, 37.4], [-6.25, 5.27, 37.4], [0.63, 4.27, 35.58], [-2.8, 4.62, 35.61], [-5.2, 4.79, 35.28], [-1.26, 2.72, 35.27], [0.7, 9.15, 34.81], [0.23, 0.78, 34.87], [-2.09, 9.97, 56.46], [2.4, 6.36, 56.46], [-5.91, 4.42, 56.01], [-3.98, 8.51, 56.01], [0.08, 8.89, 55.89], [-2.43, 6.55, 55.89], [-3.48, 9.48, 53.92], [1.01, 5.92, 53.92], [-7.38, 4.02, 53.5], [-5.4, 7.94, 53.5], [-1.37, 8.41, 53.1], [-3.88, 6.07, 53.1], [-4.87, 9.01, 51.35], [-6.32, 3.49, 51.35], [3.08, 7.49, 50.91], [-0.87, 9.47, 50.91], [-2.79, 7.95, 50.47], [-5.29, 5.59, 50.47], [1.65, 4.6, 48.74], [-3.75, 10.93, 48.74], [1.7, 7.03, 48.3], [-2.25, 9.01, 48.3], [-4.17, 7.49, 47.85], [-0.75, 7.1, 47.86], [-1.71, 10.07, 46.13], [2.77, 6.52, 46.13], [-5.6, 4.6, 45.68], [-3.63, 8.55, 45.68], [-5.55, 7.03, 45.24], [-2.13, 6.64, 45.24], [-3.09, 9.61, 43.51], [1.39, 6.06, 43.51], [-6.98, 4.14, 43.07], [-5.01, 8.09, 43.07], [-1.01, 8.54, 42.63], [-3.51, 6.18, 42.63], [-4.47, 9.15, 40.9], [-5.91, 3.62, 40.9], [3.49, 7.63, 40.46], [-0.46, 9.6, 40.46], [-2.39, 8.08, 40.02], [-4.89, 5.72, 40.02], [2.03, 4.74, 38.29], [-3.34, 11.05, 38.3], [2.1, 7.16, 37.87], [-1.84, 9.15, 37.86], [-3.78, 7.62, 37.4], [-0.32, 7.23, 37.41], [-1.31, 10.24, 35.69], [3.17, 6.61, 35.74], [0.78, 6.73, 35.3], [-3.18, 8.72, 35.31], [-5.14, 7.22, 34.85], [-1.72, 6.75, 34.85]], "relaxed_positions_A": [[-3.95, 5.93, 7.54], [-1.98, 3.95, 7.88], [-1.97, 3.95, 10.37], [-3.95, 5.93, 11.7], [-3.95, 3.95, 12.96], [-1.98, 5.93, 12.96], [-1.98, 3.95, 14.21], [-3.95, 5.93, 15.56], [-3.95, 5.93, 18.07], [-1.98, 3.95, 18.43], [-3.95, 5.93, 21.4], [-1.98, 3.95, 21.77], [-1.98, 3.95, 24.27], [-3.95, 5.93, 25.62], [-3.95, 3.95, 26.88], [-1.98, 5.93, 26.88], [-1.98, 3.95, 28.13], [-3.99, 6.03, 29.56], [-3.3, 4.12, 31.42], [-1.42, 2.74, 32.93], [-3.95, 9.88, 7.54], [-1.98, 7.9, 7.88], [-1.97, 7.9, 10.37], [-3.95, 9.88, 11.7], [-3.95, 7.9, 12.96], [-1.98, 9.88, 12.96], [-1.98, 7.9, 14.21], [-3.95, 9.88, 15.56], [-3.95, 9.88, 18.07], [-1.98, 7.9, 18.43], [-3.95, 9.88, 21.4], [-1.98, 7.9, 21.77], [-1.98, 7.9, 24.27], [-3.95, 9.88, 25.62], [-3.95, 7.9, 26.88], [-1.98, 9.88, 26.88], [-1.98, 7.9, 28.13], [-3.96, 9.62, 29.68], [-4.13, 7.85, 31.67], [-1.94, 6.33, 32.58], [0.0, 1.98, 7.54], [-5.93, 3.95, 7.88], [-5.93, 3.95, 10.37], [0.0, 1.98, 11.7], [0.0, 0.0, 12.96], [-5.93, 5.93, 12.96], [-5.93, 3.95, 14.21], [0.0, 1.98, 15.56], [0.0, 1.98, 18.07], [-5.93, 3.95, 18.43], [0.0, 1.98, 21.4], [-5.93, 3.95, 21.77], [-5.93, 3.95, 24.27], [0.0, 1.98, 25.62], [0.0, 0.0, 26.88], [-5.93, 5.93, 26.88], [-5.93, 3.95, 28.13], [0.01, 2.08, 29.66], [-3.93, 11.8, 32.27], [-2.71, 9.56, 33.11], [0.0, 5.93, 7.54], [1.97, 3.95, 7.88], [1.98, 3.95, 10.37], [0.0, 5.93, 11.7], [0.0, 3.95, 12.96], [1.98, 5.93, 12.96], [1.98, 3.95, 14.21], [0.0, 5.93, 15.56], [0.0, 5.93, 18.07], [1.98, 3.95, 18.43], [0.0, 5.93, 21.4], [1.98, 3.95, 21.77], [1.98, 3.95, 24.27], [0.0, 5.93, 25.62], [0.0, 3.95, 26.88], [1.98, 5.93, 26.88], [1.98, 3.95, 28.13], [-0.06, 5.81, 29.64], [0.44, 4.0, 31.45], [-5.28, 4.87, 32.87], [-3.95, 1.98, 7.54], [1.97, 7.9, 7.88], [1.98, 7.9, 10.37], [-3.95, 1.98, 11.7], [0.0, 7.9, 12.96], [-1.98, 1.98, 12.96], [1.98, 7.9, 14.21], [-3.95, 1.98, 15.56], [-3.95, 1.98, 18.07], [1.98, 7.9, 18.43], [-3.95, 1.98, 21.4], [1.98, 7.9, 21.77], [1.98, 7.9, 24.27], [-3.95, 1.98, 25.62], [0.0, 7.9, 26.88], [-1.98, 1.98, 26.88], [1.98, 7.9, 28.13], [-3.99, 2.03, 29.72], [-0.11, 8.37, 32.16], [1.58, 6.46, 32.99], [-0.13, 4.05, 56.48], [-3.54, 4.39, 56.49], [0.0, 6.4, 56.03], [-2.02, 2.59, 56.03], [-5.85, 6.92, 55.91], [-0.46, 0.64, 55.92], [-1.51, 3.56, 53.94], [-4.93, 3.95, 53.94], [-1.47, 6.0, 53.53], [-3.44, 2.03, 53.53], [0.6, 2.49, 53.12], [2.03, 8.05, 53.12], [-2.91, 3.1, 51.38], [-0.4, 5.47, 51.38], [-2.86, 5.53, 50.94], [1.1, 3.55, 50.93], [-0.83, 2.03, 50.49], [0.62, 7.57, 50.49], [-4.29, 2.63, 48.76], [-1.78, 5.01, 48.76], [-4.24, 5.07, 48.32], [-0.29, 3.09, 48.32], [-2.21, 1.57, 47.88], [-6.69, 5.13, 47.88], [0.26, 4.15, 46.15], [-3.16, 4.55, 46.15], [0.31, 6.58, 45.71], [-1.67, 2.63, 45.71], [0.36, 9.01, 45.27], [-0.17, 0.72, 45.27], [-1.13, 3.69, 43.54], [-4.55, 4.09, 43.54], [-1.07, 6.12, 43.1], [-3.05, 2.17, 43.1], [0.96, 2.62, 42.65], [2.4, 8.16, 42.65], [-2.51, 3.23, 40.93], [-0.0, 5.6, 40.92], [-2.45, 5.66, 40.48], [1.5, 3.69, 40.48], [-0.43, 2.16, 40.04], [1.02, 7.7, 40.04], [-3.89, 2.77, 38.31], [-1.39, 5.13, 38.3], [-3.83, 5.19, 37.88], [0.11, 3.22, 37.87], [-1.81, 1.7, 37.42], [-6.29, 5.25, 37.45], [0.58, 4.3, 35.63], [-2.83, 4.64, 35.64], [-5.23, 4.83, 35.33], [-1.29, 2.74, 35.29], [0.68, 9.15, 34.83], [0.19, 0.81, 34.88], [-2.11, 9.98, 56.48], [2.39, 6.37, 56.49], [-5.92, 4.43, 56.03], [-4.0, 8.52, 56.03], [0.07, 8.9, 55.91], [-2.44, 6.56, 55.92], [-3.49, 9.49, 53.94], [0.99, 5.93, 53.94], [-7.4, 4.03, 53.53], [-5.42, 7.95, 53.53], [-1.38, 8.41, 53.12], [-3.89, 6.08, 53.12], [-4.88, 9.02, 51.38], [-6.33, 3.5, 51.38], [3.07, 7.5, 50.94], [-0.88, 9.48, 50.93], [-2.8, 7.95, 50.49], [-5.3, 5.6, 50.49], [1.64, 4.61, 48.76], [-3.76, 10.94, 48.76], [1.69, 7.04, 48.32], [-2.26, 9.02, 48.32], [-4.18, 7.49, 47.88], [-0.76, 7.11, 47.88], [-1.72, 10.08, 46.15], [2.76, 6.53, 46.15], [-5.62, 4.61, 45.71], [-3.64, 8.56, 45.71], [-5.56, 7.03, 45.27], [-2.14, 6.65, 45.27], [-3.1, 9.62, 43.54], [1.38, 6.07, 43.54], [-7.0, 4.15, 43.1], [-5.02, 8.1, 43.1], [-1.02, 8.55, 42.65], [-3.52, 6.19, 42.65], [-4.48, 9.16, 40.93], [-5.93, 3.63, 40.92], [3.47, 7.64, 40.48], [-0.48, 9.61, 40.48], [-2.4, 8.09, 40.04], [-4.9, 5.73, 40.04], [2.01, 4.74, 38.32], [-3.37, 11.05, 38.31], [2.08, 7.17, 37.89], [-1.87, 9.14, 37.87], [-3.78, 7.62, 37.48], [-0.35, 7.22, 37.43], [-1.35, 10.26, 35.7], [3.13, 6.63, 35.72], [0.74, 6.73, 35.31], [-3.22, 8.72, 35.28], [-5.12, 7.21, 35.08], [-1.74, 6.76, 34.87]], "largest_force_eV_per_A": 0.047}, "notes_on_the_results": {"warnings": ["Alone, the slab of RuAs₂ has states deep in its gap, as a face that isn't fully reconstructed does. Its bare levels, the dipole and the work may therefore be far from a real surface's, and so may the line-up where the crystals hardly bond.", "The joined cell has next to no gap in r²SCAN, so the offsets depend on how the states there are filled.", "The joined cell has rearranged, moving an atom of S in Bi₂OS₂ by 3.1 Å, and another search could end elsewhere.", "The comparison with measurements had no search of the whole zone, and took every spin–orbit shift from r²SCAN, so it doesn't test how the edges of Bi₂OS₂ and RuAs₂ are found here."], "why_null": "Values of valence_offset_eV, conduction_offset_eV, interface_dipole_eV and alignment that aren't known to be sound are left out."}, "run_times": ["structure search with the learned potential PET-MAD and D3 (208 atoms): 295 s on 16 vCPUs (AMD EPYC).", "r²SCAN+rVV10 potentials and edges of a bulk crystal in our DFT code, 2 runs (6 to 10 atoms): 5 to 9 s each on 16 vCPUs (AMD EPYC).", "HSE06 band edges of a bulk crystal in our DFT code, 2 runs (6 to 10 atoms): 8 to 9 s each on 16 vCPUs (AMD EPYC).", "r²SCAN+rVV10 relaxation of a slab in our DFT code, 3 runs (100 to 208 atoms): 110 to 2,263 s each on 16 vCPUs (AMD EPYC, Intel Xeon).", "r²SCAN+rVV10 single point of a slab in our DFT code (208 atoms): 453 s on 60 vCPUs (Intel Xeon).", "r²SCAN+rVV10 single point of a slab in our DFT code, 2 runs (100 to 108 atoms): 146 to 239 s each on 16 vCPUs (AMD EPYC, Intel Xeon).", "HSE06 band edges of Bi₂OS₂, at listed points and over the zone, in our DFT code (10 atoms): 23 s on 16 vCPUs (Intel Xeon).", "HSE06 band edges of Bi₂OS₂ over the zone, without and with spin–orbit coupling, each started from r²SCAN, in our DFT code (10 atoms): 63 s on 16 vCPUs (Intel Xeon).", "HSE06 band edges of RuAs₂, at listed points and over the zone, in our DFT code (6 atoms): 20 s on 16 vCPUs (Intel Xeon)."]}